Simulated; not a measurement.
{"formula": "LaInPO", "space_group": "R-3m", "property": "band gap", "method": {"name": "HSE06, without phonons or spin–orbit coupling, but for the values that name the coupling", "program": "dft", "known_error": "In our tests on 150 semiconductors to which it gave 1 to 4 eV, HSE06 missed the measured gap by 0.3 eV on average, and was up to about 1 eV too narrow in ionic ones."}, "notes": ["Coordinates of k are in the reciprocal axes of the conventional cell."], "structure": {"cell": {"a": 4.064, "c": 36.991}, "sites": [["La", "6c", 0, 0, 0.2077], ["In", "6c", 0, 0, 0.0377], ["P", "6c", 0, 0, 0.4022], ["O", "6c", 0, 0, 0.1428]], "relaxed_in": "r²SCAN", "starting_structure": "a guess, made by putting other elements into another crystal's structure, and relaxing or resizing it with learned potentials"}, "values": {"band_gap_eV": 2.41, "gap_type": "direct", "valence_top_at": "zone-boundary point k = (0, 0, 1.5)", "conduction_bottom_at": "zone-boundary point k = (0, 0, 1.5)", "least_direct_gap_eV": 2.41, "band_gap_with_spin_orbit_eV": 2.41}, "ground_state": {"method": "r²SCAN", "program": "dft", "energy_above_hull_meV_per_atom": 0, "band_gap_eV": 1.9, "magnetic_order": "none"}, "notes_on_the_results": {"notes": ["Spin–orbit coupling doesn't change the gap in r²SCAN on this structure, and so is taken not to change HSE06's."]}, "run_times": {"this_property": ["HSE06 single point with band energies (8 atoms, 64 k-points, bands at 5 k-points): 15 s on 16 vCPUs (AMD EPYC).", "r²SCAN+SOC single point with band energies (8 atoms, 64 k-points, with a search for the band edges over many further k-points): 10 s on 16 vCPUs (AMD EPYC).", "Together these used 6.7 vCPU-minutes.", "Of these, the runs added for a study of the band edges with spin–orbit coupling (methods run: r²SCAN+SOC) used 2.7 vCPU-minutes.", "A calculation may also rest on runs that weren't added for it."]}}